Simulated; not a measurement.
{"series": "In clusters on α-cristobalite SiO₂(101) with 4.9 single silanols per nm²", "what_changes": "the number of atoms", "about": "These values are gathered from the members' own records, and the series may have further members that aren't given here. A pair of members is compared in the methods that have both. The methods disagree on it if two put it in opposite orders, each by more than any stated margin, and it's otherwise too close to tell if one is within that margin. Signs are counted likewise. A percentage is null where the mean size is within the margin. Agreement between methods doesn't show that they're right.", "quantities": [{"quantity": "binding of the last atom, against a lone adatom, in eV", "methods_and_checks": ["Slab DFT in our DFT code, on the lowest flat and heaped clusters that a search with learned potentials and DFT found. Each semilocal method relaxed those, and any hybrid's or VASP's values are single points. A positive binding is a gain. One that breaks or much stretches a bond of the slab counts as reacted, and is used only where no other was found, or where most clusters react. A cluster is heaped if an atom sits on top of others, or stands over 1.2 Å above one and clearly further from the slab, so an upright one counts. Any other is called flat, and can be tilted, puckered or even three-dimensional. Either may be a saddle. This method missed our own marks against measurements. In r²SCAN+rVV10, dimers' binding on metals had a median error of 47% (0.09 eV; always guessing the measured median gives 34%), too strong in 6 of 14, with the right sign in 10 of 11 changes over 0.1 eV. Lone atoms' binding, nearly all on metals, had a median error of 26% (0.53 eV; always guessing the measured median gives 15%), too strong in 21 of 26, with the right sign in 48 of 62 changes over 0.1 eV. Whether the flat cluster of six is the lower gave the observed wetting in 50 of 59 pairs, and wrongly said 'wets' in 9 and 'does not wet' in 0, while guessing that metals alone are wetted gets 50. No nitride, silica or passivated face was among these. The search can miss a form's lowest cluster, and the slab, its mesh or a sheet's cell can be too small. A search of twice the effort from another seed, on 25 random pairs whose surface mostly stays intact, ended over 0.1 eV lower for 8 of 129 structures and as much higher for 1 (by at most 1.2 eV, or 11% of that one's binding against free atoms). It found 6 forms that the first hadn't, and missed 3. With a denser mesh (and a metal one layer thicker) or a wider sheet, the binding per atom of 12 clusters of four against free atoms moved by at most 0.09 eV (2%). Heaped less flat moved by at most 0.11 eV (10% of its mean size), but for one case whose new search missed the lowest heap, by 2.0 eV."], "members": [{"member": "2 atoms", "r²SCAN+rVV10": 0.8, "PBEsol": 0.8, "rev-vdW-DF2": 0.74, "HSE06+D3(BJ)": 0.76}, {"member": "3 atoms", "note": "Its own record lists doubts.", "r²SCAN+rVV10": 0.97, "PBEsol": 1.18, "rev-vdW-DF2": 0.99}, {"member": "4 atoms", "note": "Its flat form's atoms differ in height by 1.0 Å, so that form isn't a level layer. Its own record lists doubts.", "r²SCAN+rVV10": 1.57, "PBEsol": 1.69, "rev-vdW-DF2": 1.52}, {"member": "5 atoms", "note": "Its flat form's atoms differ in height by 1.1 Å, so that form isn't a level layer. Its own record lists doubts.", "r²SCAN+rVV10": 1.34, "PBEsol": 1.51, "rev-vdW-DF2": 1.28}, {"member": "6 atoms", "note": "Its flat form's atoms differ in height by 1.1 Å, so that form isn't a level layer. Its own record lists doubts.", "r²SCAN+rVV10": 1.66, "PBEsol": 1.96, "rev-vdW-DF2": 1.62}], "agreement": {"margin": 0.05, "all methods": {"on_each_member's_sign": {"agree": 5, "disagree": 0}, "on_each_pair's_order": {"agree": 10, "disagree": 0}}, "PBEsol against r²SCAN+rVV10": {"on_each_member's_sign": {"agree": 5, "disagree": 0}, "on_each_pair's_order": {"agree": 10, "disagree": 0}, "mean_difference": 0.16, "mean_absolute_difference_as_percent_of_the_mean_size": 12.6, "mean_absolute_difference_in_changes_between_members_as_percent_of_their_mean_size": 29.7}, "rev-vdW-DF2 against r²SCAN+rVV10": {"on_each_member's_sign": {"agree": 5, "disagree": 0}, "on_each_pair's_order": {"agree": 10, "disagree": 0}, "mean_difference": -0.038, "mean_absolute_difference_as_percent_of_the_mean_size": 3.6, "mean_absolute_difference_in_changes_between_members_as_percent_of_their_mean_size": 7.8}}}, {"quantity": "heaped less flat, for the whole cluster (positive if flat is lower), in eV", "methods_and_checks": ["Slab DFT in our DFT code, on the lowest flat and heaped clusters that a search with learned potentials and DFT found. Each semilocal method relaxed those, and any hybrid's or VASP's values are single points. A positive binding is a gain. One that breaks or much stretches a bond of the slab counts as reacted, and is used only where no other was found, or where most clusters react. A cluster is heaped if an atom sits on top of others, or stands over 1.2 Å above one and clearly further from the slab, so an upright one counts. Any other is called flat, and can be tilted, puckered or even three-dimensional. Either may be a saddle. This method missed our own marks against measurements. In r²SCAN+rVV10, dimers' binding on metals had a median error of 47% (0.09 eV; always guessing the measured median gives 34%), too strong in 6 of 14, with the right sign in 10 of 11 changes over 0.1 eV. Lone atoms' binding, nearly all on metals, had a median error of 26% (0.53 eV; always guessing the measured median gives 15%), too strong in 21 of 26, with the right sign in 48 of 62 changes over 0.1 eV. Whether the flat cluster of six is the lower gave the observed wetting in 50 of 59 pairs, and wrongly said 'wets' in 9 and 'does not wet' in 0, while guessing that metals alone are wetted gets 50. No nitride, silica or passivated face was among these. The search can miss a form's lowest cluster, and the slab, its mesh or a sheet's cell can be too small. A search of twice the effort from another seed, on 25 random pairs whose surface mostly stays intact, ended over 0.1 eV lower for 8 of 129 structures and as much higher for 1 (by at most 1.2 eV, or 11% of that one's binding against free atoms). It found 6 forms that the first hadn't, and missed 3. With a denser mesh (and a metal one layer thicker) or a wider sheet, the binding per atom of 12 clusters of four against free atoms moved by at most 0.09 eV (2%). Heaped less flat moved by at most 0.11 eV (10% of its mean size), but for one case whose new search missed the lowest heap, by 2.0 eV."], "members": [{"member": "3 atoms", "note": "Its own record lists doubts.", "r²SCAN+rVV10": 0.07, "PBEsol": -0.01, "rev-vdW-DF2": 0.09}, {"member": "4 atoms", "note": "Its flat form's atoms differ in height by 1.0 Å, so that form isn't a level layer. Its own record lists doubts.", "r²SCAN+rVV10": 0.4, "PBEsol": 0.16, "rev-vdW-DF2": 0.36, "HSE06+D3(BJ)": 0.55}, {"member": "5 atoms", "note": "Its flat form's atoms differ in height by 1.1 Å, so that form isn't a level layer. Its own record lists doubts.", "r²SCAN+rVV10": -0.07, "PBEsol": -0.06, "rev-vdW-DF2": -0.06}, {"member": "6 atoms", "note": "Its flat form's atoms differ in height by 1.1 Å, so that form isn't a level layer. Its own record lists doubts.", "r²SCAN+rVV10": -0.22, "PBEsol": -0.2, "rev-vdW-DF2": -0.15, "HSE06+D3(BJ)": -0.13}], "agreement": {"margin": 0.05, "all methods": {"on_each_member's_sign": {"agree": 3, "disagree": 0, "too_close_to_tell": 1}, "on_each_pair's_order": {"agree": 5, "disagree": 0, "too_close_to_tell": 1}}, "PBEsol against r²SCAN+rVV10": {"on_each_member's_sign": {"agree": 3, "disagree": 0, "too_close_to_tell": 1}, "on_each_pair's_order": {"agree": 5, "disagree": 0, "too_close_to_tell": 1}, "mean_difference": -0.0725, "mean_absolute_difference_as_percent_of_the_mean_size": 46.1, "mean_absolute_difference_in_changes_between_members_as_percent_of_their_mean_size": 43.5}, "rev-vdW-DF2 against r²SCAN+rVV10": {"on_each_member's_sign": {"agree": 4, "disagree": 0}, "on_each_pair's_order": {"agree": 6, "disagree": 0}, "mean_difference": 0.015, "mean_absolute_difference_as_percent_of_the_mean_size": 18.4, "mean_absolute_difference_in_changes_between_members_as_percent_of_their_mean_size": 17.0}, "HSE06+D3(BJ) against r²SCAN+rVV10": {"on_each_member's_sign": {"agree": 2, "disagree": 0}, "on_each_pair's_order": {"agree": 1, "disagree": 0}, "mean_difference": 0.12, "mean_absolute_difference_as_percent_of_the_mean_size": 38.7, "mean_absolute_difference_in_changes_between_members_as_percent_of_their_mean_size": 9.7}}}]}